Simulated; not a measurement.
{"property": "binding of a point defect to a dislocation", "host": "W", "host_structure": "bcc", "dislocation": "1/2⟨111⟩ edge dislocation", "burgers_vector": "1/2⟨111⟩, 2.73 Å long", "line": "⟨112⟩", "glide_plane": "{110}", "defect": "interstitial C", "series": ["Interstitials at the 1/2⟨111⟩ edge dislocation in W, by defect", "Interstitial C at the dislocations of W, by dislocation", "Interstitial C at the 1/2⟨111⟩ edge dislocation in bcc elements, by host"], "definition": "The defect's energy in the perfect crystal less that at its best place found at the core, each over the same cell without it, so that a positive value means attraction. The defect is defined by the atoms added and removed, and may take any shape.", "cell": "A periodic cell of 609 atoms, 7.7 Å long along the line, has two straight dislocations of opposite sign. Each lies 24 Å from the nearest other, and the cell was strained to cancel its mean normal stresses across the line, which leaves shear stresses of up to 0.2 GPa. One dislocation takes the defect.", "method": "Plane-wave PAW DFT in our DFT code, at 0 K, with no vibrations or spin–orbit coupling. Every run has a cutoff of 330 eV (the middle of its fade, and below the program's default for many elements), with our DFT code's larger frozen core for W, and Gaussian smearing of 0.25 eV. PBEsol relaxed the structures, at its own lattice. The values in r²SCAN and RPBE are single points on those, scaled to each one's own volume. Each supercell's energy follows our DFT code's search for lower electronic states, magnetic ones included. The reference is a perfect supercell of 216 atoms with the same length along the line. Forces are under 0.02 eV/Å, with the atoms over 11 Å across the line from the defect held, on a 1×1×2 k-mesh that is shifted by a quarter step. Half-shifted meshes of 2×2×8 and 3×3×8 in the two cells, run from the same moments with no new search, change PBEsol's binding by +0.10 eV, which is added to each method's value. They also decide between places within 0.08 eV.", "search": "At the core the learned potential PET-MAD made 88 relaxations, from unlike hollows and other places and from random leaps. DFT relaxed 3 structures: the lowest of those. The perfect crystal was searched likewise, with 1 in DFT.", "known_errors": "This kind of calculation narrowly missed its check against measurements. r²SCAN gave 9 of 13 bindings within a factor of 1.5 (median error 18%), while H in Al, N in Fe, O in Ta and Ag in Al were 36 to 70% too weak. Differences between like cases had 13 of 16 signs right, but a median error of 53%, where 50% was allowed. That covers only the hosts Al, Fe, Ni, Cu, Ag, Ta and W. In a test with embedded-atom potentials, this cell bound a vacancy 6% more strongly in W and 2% more strongly in Fe than a cell over twice as wide. In 5 DFT repeats, a line at least half as long again changed the binding by 0.015 eV (3%) on average. In 11 random cases, a search twice as wide and from another seed changed none by over 0.03 eV (3%). On nine bindings in Al, Cu, Mo and W, eight of them in smaller cells, r²SCAN in VASP differed by 0.012 eV (2%) on average, and by at most 0.035 eV (9%). On 27 in Al, Nb and Ta it differed by 0.029 eV (4%) on average, and most for Fe, whose moments differed too: by 0.12 eV (14%) in Ta, and by 0.23 eV in Nb, where our DFT code found no binding. In 58 tests of r²SCAN, PBEsol and RPBE on small cells, these settings gave forces within 0.5% of those at 600 eV with the default cores.", "binding_energy_eV": {"PBEsol": 2.06, "r²SCAN": 2.18, "RPBE": 1.95}, "agreement": "All find attraction. They span 0.23 eV, or 11% of their mean size.", "by_place": {"about": "PBEsol's binding at each unlike place that it relaxed, on the relaxations' mesh, plus the finer meshes' change of the best place's binding. So the other rows can be 0.1 eV off.", "columns": ["x from the core's middle (Å)", "y", "the clean site's volume (% over the crystal's)", "nearest atoms", "binding (eV)"], "rows": [[-1.3, 0.8, 5.7, "6 W at 2.06–2.26 Å", 2.06], [-0.7, 2.6, 10.7, "6 W at 2.04–2.42 Å", 1.92], [0.0, 1.4, 7.7, "6 W at 2.08–2.44 Å", 1.87]]}, "structures_in_PBEsol": {"about": "Of the main states. Atoms are given in Å from the guest, with z along the line, and at the core y normal to {110}. The crystal's nearest neighbours are 2.73 Å apart. An interstitial's clean site is the six nearest atoms of the clean cell. A Löwdin charge depends on its basis, and suits only a comparison of the two places.", "clean_core": {"atoms_unlike_the_crystal's_by_common_neighbour_analysis_in_7.73_ang_of_line": {"other": 12}}, "at_the_core": {"ang_from_the_core's_middle": 1.5, "side": "on the glide plane", "clean_site's_Voronoi_volume_percent_over_the_crystal's": 5.7, "nearest_atoms": "6 W at 2.06–2.26 Å", "host_atoms_that_moved_over_0.3_bonds": 0, "Lowdin_charge_e": -0.7, "moment_added_to_the_cell_muB": 0.0, "atoms": ["C 0.00 0.00 0.00", "W 1.13 -1.54 -0.76", "W -1.73 1.02 0.51", "W 1.83 0.90 0.61", "W -1.43 -1.38 -0.86", "W 0.25 0.93 -1.98", "W -0.53 -1.34 1.74", "W 1.96 -1.49 1.91", "W -0.44 3.15 -0.70", "W -0.72 1.00 3.15", "W -2.68 1.06 -2.05", "W 0.57 3.05 1.87", "W 0.29 -1.42 -3.36", "W 0.22 -3.68 0.54", "W -3.09 -1.20 1.77", "W 3.61 -1.36 -0.65", "W 2.55 3.07 -0.73"]}, "in_the_perfect_crystal": {"nearest_atoms": "6 W at 1.94–2.17 Å", "host_atoms_that_moved_over_0.3_bonds": 0, "Lowdin_charge_e": -0.69, "moment_added_to_the_cell_muB": 0.0, "atoms": ["C 0.00 0.00 0.00", "W -1.12 1.36 -0.81", "W 1.12 -1.36 0.81", "W 1.77 1.08 -0.62", "W 0.00 -1.09 -1.88", "W -1.78 -1.08 0.62", "W 0.00 1.09 1.88", "W 2.76 -1.14 -1.89", "W -2.76 1.14 1.89", "W -0.89 -3.37 -0.62", "W 0.89 3.37 0.63", "W 0.89 1.13 -3.23", "W -0.90 -1.13 3.23", "W 2.74 1.10 1.95", "W -2.74 -1.10 -1.95", "W 1.86 -3.41 -0.64", "W -1.86 3.41 0.64", "W 0.00 3.40 -1.98", "W 0.00 -3.40 1.98", "W 3.71 -1.13 0.68", "W -3.71 1.13 -0.67", "W -1.85 1.13 -3.30", "W 1.85 -1.13 3.31"]}}, "run_times": ["PBEsol relaxation of the host alone in the dipole's cell, with a search for lower electronic states, in our DFT code (609 atoms): 160 s on one H200.", "a search of a defect's sites and shapes, with the learned potential PET-MAD, 2 runs (216 to 609 atoms): 209 to 440 s each on 16 vCPUs (AMD EPYC).", "PBEsol relaxation of the defect in the dipole's cell, with a search for lower electronic states, in our DFT code (610 atoms): 142 s on one H200.", "PBEsol relaxation of the defect in the dipole's cell, with a search for lower electronic states, in our DFT code, 2 runs (610 atoms): 131 to 139 s each on one H100.", "PBEsol single point of the host alone in the dipole's cell, on a finer mesh, in our DFT code (609 atoms): 91 s on one H200.", "PBEsol single point of the defect in the dipole's cell, on a finer mesh, in our DFT code (610 atoms): 90 s on one H200.", "r²SCAN single point of the defect in the dipole's cell, with a search for lower electronic states, in our DFT code (610 atoms): 193 s on one H100.", "r²SCAN single point of the host alone in the dipole's cell, with a search for lower electronic states, in our DFT code (609 atoms): 192 s on one H200.", "RPBE single point of the defect in the dipole's cell, with a search for lower electronic states, in our DFT code (610 atoms): 113 s on one H200.", "RPBE single point of the host alone in the dipole's cell, with a search for lower electronic states, in our DFT code (609 atoms): 109 s on one H200.", "PBEsol relaxation of the host alone in the perfect supercell, with a search for lower electronic states, in our DFT code (216 atoms): 879 s on 8 vCPUs (AMD EPYC).", "PBEsol relaxation of the defect in the perfect supercell, with a search for lower electronic states, in our DFT code (217 atoms): 1,603 s on 8 vCPUs (AMD EPYC).", "PBEsol single point of the host alone in the perfect supercell, on a finer mesh, in our DFT code (216 atoms): 26 s on one H200.", "PBEsol single point of the defect in the perfect supercell, on a finer mesh, in our DFT code (217 atoms): 34 s on one H200.", "r²SCAN single point of the defect in the perfect supercell, with a search for lower electronic states, in our DFT code (217 atoms): 1,610 s on 8 vCPUs (Intel Xeon).", "r²SCAN single point of the host alone in the perfect supercell, with a search for lower electronic states, in our DFT code (216 atoms): 1,447 s on 8 vCPUs (AMD EPYC).", "RPBE single point of the defect in the perfect supercell, with a search for lower electronic states, in our DFT code (217 atoms): 1,016 s on 8 vCPUs (Intel Xeon).", "RPBE single point of the host alone in the perfect supercell, with a search for lower electronic states, in our DFT code (216 atoms): 934 s on 8 vCPUs (AMD EPYC)."]}